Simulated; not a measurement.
{"reaction": "Ni(tmeda)Cl2 + (CH3)2NNH2 → Ni(CH3N(CH3)NH)(tmeda)Cl + HCl", "what": "Protolysis in the gas: the CH3N(CH3)NH of (CH3)2NNH2 takes the place of Cl on Ni, and that leaves with its H.", "abbreviations": {"tmeda": "tetramethylethylenediamine, C6H16N2"}, "about": "One reaction of two uncharged molecules in the gas. The first is a precursor for atomic layer or chemical vapour deposition, a fragment of one or the product of its earlier exchanges, and the other a co-reactant, etchant, by-product or radical that it may meet. Such reactions run where doses overlap, and are only analogues of those on a surface. The reaction was listed by rule, so the same pair may react faster in another way, and its molecules may never have been made. Each is taken as a monomer, though some, such as BH3 and many of Al's, dimerise. Formulas show which atoms are joined, and no multiple bonds.", "method": {"program": "PySCF 2.15.1, in Gaussian basis sets with density fitting. Elements beyond Kr have scalar-relativistic core potentials, and lighter ones no relativity.", "search": "The learned potential OrbMol-v2 searched each molecule's shapes, conformers and spins. It sought the path from random guesses with the bonds half made, and by drawing the free molecules together, and followed each saddle down on both sides. Isomers of one complex are taken to interconvert freely.", "structures": "The lowest few forms of each molecule and the lowest path's saddles were relaxed in ωB97X-D3(BJ), in def2-TZVP with def2-SVP on C and H. So were that path's intermediates, and the reactants' complex and the deepest one where the potential binds them by over 34 kJ/mol, in one whole spin. That functional also gave the harmonic vibrations (by finite differences), the dipoles, the Mayer bond orders and the Hirshfeld charges, whose free atoms are spherical, spin-restricted Hartree–Fock ones.", "energies": "Single points on those structures in def2-TZVPD, with no counterpoise correction. ωB97M-V is the main method, and each molecule has the spin that is lowest in it. Open shells are unrestricted, and so is a singlet saddle, pair's complex or molecule with a partly filled d shell, where ωB97X-D3(BJ) finds that lower. Those states were tested for stability only in that functional, from which the others start. The d⁰ molecules of Cr, Ru and Os were tested too, unless a doubt says otherwise, but are taken as open shells only where all four functionals prefer that by 8 kJ/mol or more, since exact exchange favours it. Other singlet molecules are restricted and untested. r²SCAN has no exact exchange, and usually puts barriers too low. Spin–orbit coupling is left out, but for the levels of free O, OH and halogen atoms, which are from separate first-order PBE0 runs in our DFT code.", "thermal_terms": "Ideal gases at 1 bar, of rigid rotors with unscaled harmonic vibrations, each in one conformer. The entropy of modes under about 100 cm⁻¹ is damped by Grimme's formula. All the methods share these terms.", "rates": "Transition-state theory from the free reactants over each saddle, with Eckart's tunnelling. That is in series with their meeting, as hard spheres 5 Å across, and with the products' parting, by detailed balance with such a meeting (or for a single product, with its falling apart at kT/h). They're forward rates, in the limit of high pressure, with any complex in a steady state. An error of 10 kJ/mol changes one eightfold at 300 °C. The shared entropies' error can be tenfold too, and isn't in the spread."}, "known_errors": ["Against measurements on small molecules, ωB97M-V missed three of our five marks. Its reaction enthalpies are off by 7 kJ/mol on average (8%) in 27 cases with no transition metal, which passed, and by 20 (24%) in 14 with one, which missed. Its 16 rates of abstraction are off threefold on average, which passed. Its 12 other rates are off twentyfold, and their changes between like cases by 106%, which missed. The worst are its only two of transition metals: Ti(NMe2)4 with NH3 is ten million times too slow, for no known reason, and Fe(CO)4 with H2, which changes spin, 20,000 times too fast. Its 20 activation energies are off by 7 kJ/mol (42%), which missed. In that order CCSD(T), which lacks that Ti case, is off by 6%, 16%, elevenfold, eightfold and 21%. Four more cases have no calculated rate. Nearly all the rates are of silanes and germanes, and none is of Mo, W, Ru, Rh or Ir, nor of an exchange between centres, a silylation, an addition to an oxo or a transfer of O.", "In 47 random cases with a rate, most of them small, a separate search from other random starts gave one over ten times higher in 1 (2%), by 300,000 times, and over ten times lower in 2.", "DFT refines only the potential's lowest saddle for a stage, unless that fails. "], "molecules": {"Ni(tmeda)Cl2": {"spin": "triplet", "reacting_bonds": ["Ni–Cl 2.21 Å, order 0.83"], "charges_e": ["Ni +0.28"], "dipole_D": 8.09, "symmetry_number": 2}, "(CH3)2NNH2": {"spin": "singlet", "reacting_bonds": ["H–N 1.01 Å, order 0.99"], "dipole_D": 1.7, "symmetry_number": 1}, "Ni(CH3N(CH3)NH)(tmeda)Cl": {"spin": "triplet", "other_spins_over_it_kJ_mol": {"singlet": {"ωB97M-V": 4.7, "PW6B95-D3(BJ)": -1.8, "PBE0-D3(BJ)": 6.1, "r²SCAN-D4": -12.5}}, "reacting_bonds": ["Ni–N 1.84 Å, order 0.75; summed over that group's 2 donor atoms, 0.92"], "charges_e": ["Ni +0.23"], "dipole_D": 6.57, "symmetry_number": 1}, "HCl": {"spin": "singlet", "reacting_bonds": ["H–Cl 1.28 Å, order 0.99"], "dipole_D": 1.26, "symmetry_number": 1}}, "reaction_enthalpy_at_298_K_kJ_mol": {"ωB97M-V": 129.3, "PW6B95-D3(BJ)": 129.4, "PBE0-D3(BJ)": 131.7, "r²SCAN-D4": 119.4, "range": "12.3 kJ/mol, 10% of their mean size", "signs": "agree"}, "of_which_zero_point_kJ_mol": -17.1, "reaction_entropy_at_298_K_J_mol_K": -30.3, "ωB97M-V_reaction_free_energy_at_1_bar_kJ_mol": {"100 °C": 141.2, "200 °C": 144.9, "300 °C": 148.5, "400 °C": 152.1}, "paths": [{"whole_spin": "triplet", "tries": 96, "path": "The lowest found. A lower one may exist.", "stages": [{"no_barrier": "On the potential the free products can fall together into the reactants' complex with no barrier. ωB97X-D3(BJ) single points at 19 places on that approach, from -24 to -233 kJ/mol over those molecules in their lowest spins, show none over 4 kJ/mol, though one between two of them wouldn't show, and that functional and basis tend to bind more than ωB97M-V does."}], "lowest_complexes_found": [{"what": "the reactants' complex", "enthalpy_over_the_free_reactants_at_298_K_kJ_mol": {"ωB97M-V": -77.7, "PW6B95-D3(BJ)": -74.0, "PBE0-D3(BJ)": -71.2, "r²SCAN-D4": -71.3, "range": "6.5 kJ/mol, 9% of their mean size", "signs": "agree"}, "entropy_at_298_K_J_mol_K": -200.0, "parting": ["Ni–Cl 2.30 Å, order 0.68", "H–N 1.02 Å, order 0.97"], "forming": ["Ni–N 2.26 Å, order 0.32", "H–Cl 2.27 Å, order 0.09"], "charge_on_the_first_reactants_atoms_e": -0.1, "spin_on_them": 1.93}]}], "rates": {"no_saddle": "The methods enter only by the reaction's free energy, so their agreement says nothing of the rate's error.", "°C": [100, 200, 300, 400], "log10_rate_constant_cm3_per_molecule_and_s": {"ωB97M-V": [-29.2, -25.4, -22.9, -21.1], "PW6B95-D3(BJ)": [-29.2, -25.4, -22.9, -21.1], "PBE0-D3(BJ)": [-29.5, -25.6, -23.1, -21.3], "r²SCAN-D4": [-27.8, -24.3, -22.0, -20.3], "range": [1.7, 1.3, 1.1, 1.0]}, "ωB97M-V_log10_chance_per_collision": [-19.7, -15.9, -13.4, -11.7], "ωB97M-V_limited_at_300_°C_by": "the products' parting, so this is only a ceiling, and the need to line up can make the real rate far lower"}, "doubts": ["Some of these results are doubtful; see the notes after them."], "notes_on_the_results": {"doubts": ["Ni(CH3N(CH3)NH)(tmeda)Cl is lower as a singlet in r²SCAN-D4 (12 kJ/mol), but every method's values are for the triplet."]}, "run_times": ["search over shapes, conformers and spins, with the learned potential OrbMol-v2, 2 runs (27 to 37 atoms): 150 to 480 s each on 16 vCPUs (AMD EPYC).", "ωB97X-D3(BJ) relaxations and vibrations, and single points in four functionals, in PySCF (27 atoms): 5,583 s on 16 vCPUs (Intel Xeon).", "search over shapes, conformers and spins, with the learned potential OrbMol-v2, 2 runs (2 to 12 atoms): 10 to 20 s each on 4 vCPUs (AMD EPYC, Intel Xeon).", "ωB97X-D3(BJ) relaxations and vibrations, and single points in four functionals, in PySCF, 2 runs (2 to 12 atoms): 8 to 291 s each on 4 vCPUs (AMD EPYC).", "ωB97X-D3(BJ) relaxations and vibrations, and single points in four functionals, in PySCF (37 atoms): 18,101 s on 32 vCPUs (AMD EPYC).", "search for a reaction's path, with the learned potential OrbMol-v2 (39 atoms): 2,603 s on 16 vCPUs (AMD EPYC).", "ωB97X-D3(BJ) single points along a path, in PySCF (39 atoms): 5,294 s on 32 vCPUs (AMD EPYC).", "ωB97X-D3(BJ) relaxation of a complex, its vibrations, and single points in four functionals, in PySCF (39 atoms): 12,829 s on 32 vCPUs (AMD EPYC)."]}